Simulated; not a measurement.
{"formula": "Y8SiBi5", "space_group": "I-4", "property": "orbital make-up of the electronic states", "method": {"name": "r²SCAN+rVV10, with Löwdin's projections of the states", "program": "our DFT code", "known_error": "In our tests on 61 crystals, our DFT code and VASP agreed within 0.05 eV on a centre and 1 point on a share nine times in ten, but another choice of orbitals often changes a share by 10 to 60% of itself, and typically moves a centre by 0.1 eV, or by 0.3 for an early metal's d and 0.7 for a metal's p."}, "notes": ["Our DFT code projects the states on free atoms' orbitals, made orthogonal by Löwdin's method, and our own script averages over energy, so counts and shares are approximate.", "A shell's centre is the mean energy of the middle 80% of its filled states, over all its element's atoms, and its marks are the means around their 10% and 90% points. Its count includes its share of the bonds, so a formally empty shell has one too.", "Energies are from the Fermi level, and states are counted down to −17 eV. A shell may have gaps between its marks, so its centre is a mean and needn't be a level. Weight in a distant band can pull a mark far out, and the centre too.", "Densities of states are of both spins, and are converged to about 5%, except beside narrow peaks and in dips. Those at the Fermi level are averaged over about 0.1 eV, so beside a steep edge they take in its tail.", "The rest of the states lies in shells that aren't named, such as most elements' outer s, or in no orbital, as between the atoms. Most metals' empty p shells aren't projected on, so their neighbours' counts and shares take in part of that weight.", "The d shell of Y is wide enough to take in part of the neighbours' states, so its weight in the filled states and at the Fermi level can be too high.", "These states are calculated without spin–orbit coupling, which would split Bi 6p."], "caution": "The crystal's structure or ground state is in some doubt; see the notes after the results.", "values": {"filled_shells": {"Y 4d": {"electrons_per_atom": 2.1, "centre_eV": -2.3, "lower_mark_eV": null, "upper_mark_eV": -0.4}, "Si 3p": {"electrons_per_atom": 3.2, "centre_eV": -2.25, "lower_mark_eV": -3.8, "upper_mark_eV": -1.5}, "Bi 6s": {"electrons_per_atom": 1.6, "centre_eV": -11.47, "lower_mark_eV": -11.9, "upper_mark_eV": -10.6}, "Bi 6p": {"electrons_per_atom": 3.8, "centre_eV": -3.03, "lower_mark_eV": -4.5, "upper_mark_eV": -1.8}}, "states_at_the_fermi_level_per_eV_per_atom": 0.48, "mean_states_per_eV_per_atom_in_ranges_from_the_fermi_level": {"−1.5 to 0 eV": 0.3, "−0.3 to 0 eV": 0.4, "0 to 0.3 eV": 0.73, "0 to 1.5 eV": 0.74}, "shares_at_the_fermi_level_percent": {"Y 4d": 83, "Bi 6p": 7, "Si 3p": 2, "the rest": 7}, "states_at_the_fermi_level_per_eV_per_atom_of_its_element": {"Y 4d": 0.7, "Si 3p": 0.11, "Bi 6s": 0.005, "Bi 6p": 0.099}}, "structure": {"cell": {"a": 9.209, "c": 9.377}, "sites": [["Y", "8g", 0.07, 0.1747, 0.2925], ["Y", "8g", 0.0731, 0.3026, 0.949], ["Si", "2a", 0, 0, 0], ["Bi", "2c", 0, 0.5, 0.25], ["Bi", "8g", 0.1178, 0.253, 0.6202]], "relaxed_in": "r²SCAN+rVV10", "starting_structure": "a guess, made by putting other elements into a known structure and scaling its cell"}, "ground_state": {"method": "r²SCAN+rVV10", "program": "our DFT code", "energy_above_hull_meV_per_atom": 59, "magnetic_order": "ferromagnetic"}, "notes_on_the_results": {"notes": ["Part of Y 4d lies far down, among the s bands, which pull its lower mark down to −7.0 eV, so that isn't given as a value.", "Within 1.5 eV of the Fermi level the density of states, per eV and atom and averaged over about 0.1 eV, is highest (0.93) at +0.60 eV. Within 1.5 eV of the Fermi level it is lowest (0.045) at −0.95 eV.", "The remaining notes are on the crystal's structure and ground state.", "DFT often gives a metal weak moments that the real one lacks, so this one's may not be real."]}, "run_times": {"this_property": ["Our DFT code, r²SCAN+rVV10 single point with density of states (14 atoms, 6×6×6 k-mesh, 10×10×10 k-mesh for the density of states, spin-polarised): 6.3 min on 16 vCPUs (Intel Xeon)."]}}